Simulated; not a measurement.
{"formula": "Ba2VS3F2", "space_group": "Pnma", "property": "phonon spectrum", "method": {"name": "harmonic phonons by finite displacements in r²SCAN", "program": "The DFT code for the forces and phonopy 4.13 for the interpolation, with our own scripts for the force constants and sums", "known_error": "In our tests of r²SCAN on magnetic insulators, mostly with a U, the highest optical frequency at Γ, without any longitudinal shift, was typically 1% from the measured one and at worst 35% (17 crystals), and the entropy, which lacks the spins' part, up to 22% too low (4)."}, "notes": ["The force constants are from frozen waves at 8 distinct wavevectors, on a superlattice that is at least 12 Å across.", "The LO–TO splitting is from Born charges and ε∞ found by perturbation theory with PBEsol+U, on the crystal as relaxed in PBEsol+U, with a U of 2.4 eV on V, so the longitudinal modes and the highest frequency are less sure than the rest.", "The sums over the modes are given whether or not the crystal survives to each temperature, and leave out anharmonicity, thermal expansion and the spins' part.", "An instability between the calculated wavevectors could be missed, as could a weak one to a uniform strain.", "The Debye temperature is that of a Debye spectrum with the same mean frequency, and can lie far from the usual one, which rests on the sound waves.", "The dispersion's lines are in the reciprocal axes of the conventional cell, and run from Γ up to the wave that doubles the primitive cell. A point with * is interpolated, which is least sure for the lowest branches, and can make a real mode imaginary. At ζ = 0 the longitudinal modes have their shift for that direction. Only the lowest and the highest modes are listed, and … stands for the rest.", "Wavevectors q are in the reciprocal axes of the conventional cell.", "The remaining notes are on the crystal's structure and ground state.", "r²SCAN can choose the wrong magnetic order, or give one to a crystal that really has none."], "caution": "The crystal's structure or ground state is in some doubt; see the notes after the results.", "structure": {"cell": {"a": 6.168, "b": 18.707, "c": 6.394}, "sites": [["Ba", "8d", 0.2489, 0.0784, 0.0027], ["V", "4c", 0.3369, 0.25, 0.4053], ["S", "4c", 0.2089, 0.25, 0.0739], ["S", "8d", 0.2494, 0.1446, 0.5198], ["F", "8d", -0.0002, 0.4999, 0.749]], "relaxed_in": "r²SCAN", "starting_structure": "a guess, made by putting other elements into another crystal's structure, and relaxing or resizing it with learned potentials"}, "values": {"has_imaginary_modes": false, "highest_frequency_cm-1": 526, "optical_frequencies_at_gamma_cm-1": [34, 38, 55, 57, 65, 74, 76, 77, 78, 82, 84, 84, 84, 84, 86, 88, 89, 89, 94, 95, 98, 100, 101, 102, 103, 114, 120, 125, 127, 129, 131, 131, 136, 138, 147, 149, 150, 150, 156, 163, 164, 167, 167, 169, 171, 174, 175, 184, 184, 185, 185, 187, 189, 199, 199, 201, 202, 206, 206, 208, 209, 210, 210, 217, 219, 227, 230, 233, 234, 246, 246, 248, 271, 271, 277, 277, 305, 305, 325, 325, 329, 363, 363, 386, 387, 409, 410, 440, 440, 474, 475, 504, 526], "frequencies_at_zone_boundary_cm-1": {"q = (0, 1/2, 0)": [21, 21, 23, 23, 39, 39, 65, 65, 69, 69, 76, 76, 81, 81, 86, 86, 88, 88, 91, 91, 92, 92, 100, 100, 102, 102, 107, 107, 118, 118, 121, 121, 131, 131, 134, 134, 149, 149, 150, 150, 151, 151, 163, 163, 167, 167, 170, 170, 174, 174, 184, 184, 185, 185, 188, 188, 199, 199, 202, 202, 206, 206, 208, 208, 209, 209, 218, 218, 229, 229, 233, 233, 246, 246, 271, 271, 277, 277, 305, 305, 325, 325, 329, 329, 363, 363, 386, 386, 409, 409, 440, 440, 474, 474, 526, 526], "q = (0, 1/2, 1/2)": [50, 50, 55, 55, 58, 58, 62, 62, 64, 64, 76, 76, 81, 81, 82, 82, 93, 93, 95, 95, 95, 95, 97, 97, 103, 103, 104, 104, 113, 113, 124, 124, 125, 125, 129, 129, 132, 132, 144, 144, 147, 147, 152, 152, 166, 166, 169, 169, 177, 177, 185, 185, 191, 191, 191, 191, 208, 208, 208, 208, 213, 213, 213, 213, 218, 218, 225, 225, 228, 228, 229, 229, 249, 249, 262, 262, 270, 270, 270, 270, 305, 305, 325, 325, 363, 363, 388, 388, 427, 427, 439, 439, 483, 483, 496, 496], "q = (0, 0, 1/2)": [51, 51, 54, 54, 56, 56, 62, 62, 66, 66, 77, 77, 80, 80, 84, 84, 88, 88, 95, 95, 98, 98, 99, 99, 101, 101, 107, 107, 108, 108, 125, 125, 126, 126, 128, 128, 133, 133, 145, 145, 147, 147, 153, 153, 166, 166, 170, 170, 177, 177, 185, 185, 191, 191, 191, 191, 208, 208, 208, 208, 213, 213, 213, 213, 218, 218, 225, 225, 228, 228, 230, 230, 249, 249, 262, 262, 270, 270, 270, 270, 305, 305, 325, 325, 363, 363, 388, 388, 428, 428, 439, 439, 482, 482, 496, 496], "q = (1/2, 0, 0)": [57, 57, 58, 58, 63, 63, 65, 65, 66, 66, 79, 79, 84, 84, 89, 89, 89, 89, 98, 98, 102, 102, 104, 104, 105, 105, 110, 110, 110, 110, 113, 113, 119, 119, 127, 127, 135, 135, 138, 138, 150, 150, 153, 153, 164, 164, 168, 168, 169, 169, 174, 174, 195, 195, 196, 196, 208, 208, 208, 208, 218, 218, 218, 218, 221, 221, 225, 225, 227, 227, 228, 228, 252, 252, 257, 257, 264, 264, 264, 264, 327, 327, 327, 327, 373, 373, 375, 375, 424, 424, 426, 426, 484, 484, 490, 490], "q = (1/2, 1/2, 0)": [59, 59, 59, 59, 62, 62, 62, 62, 72, 72, 72, 72, 85, 85, 85, 85, 98, 98, 98, 98, 101, 101, 101, 101, 107, 107, 107, 107, 111, 111, 111, 111, 123, 123, 123, 123, 137, 137, 137, 137, 151, 151, 151, 151, 166, 166, 166, 166, 172, 172, 172, 172, 196, 196, 196, 196, 208, 208, 208, 208, 218, 218, 218, 218, 222, 222, 222, 222, 227, 227, 227, 227, 255, 255, 255, 255, 264, 264, 264, 264, 327, 327, 327, 327, 374, 374, 374, 374, 425, 425, 425, 425, 488, 488, 488, 488], "q = (1/2, 0, 1/2)": [64, 64, 68, 68, 68, 68, 69, 69, 70, 70, 70, 70, 72, 72, 75, 75, 88, 88, 91, 91, 96, 96, 99, 99, 110, 110, 111, 111, 118, 118, 121, 121, 128, 128, 133, 133, 136, 136, 138, 138, 147, 147, 148, 148, 162, 162, 163, 163, 166, 166, 167, 167, 211, 211, 214, 214, 214, 214, 217, 217, 219, 219, 219, 219, 220, 220, 222, 222, 225, 225, 227, 227, 252, 252, 254, 254, 256, 256, 257, 257, 327, 327, 327, 327, 372, 372, 372, 372, 426, 426, 427, 427, 484, 484, 484, 484], "q = (1/2, 1/2, 1/2)": [65, 65, 65, 65, 69, 69, 69, 69, 72, 72, 72, 72, 73, 73, 73, 73, 88, 88, 88, 88, 98, 98, 98, 98, 109, 109, 109, 109, 123, 123, 123, 123, 128, 128, 128, 128, 138, 138, 138, 138, 148, 148, 148, 148, 162, 162, 162, 162, 167, 167, 167, 167, 212, 212, 212, 212, 216, 216, 216, 216, 219, 219, 219, 219, 221, 221, 221, 221, 226, 226, 226, 226, 252, 252, 252, 252, 257, 257, 257, 257, 327, 327, 327, 327, 372, 372, 372, 372, 426, 426, 426, 426, 484, 484, 484, 484]}, "dispersion_cm-1": {"(ζ, 0, 0)": {"ζ = 0": [0, 0, 0, 34, 38, 55, 57, 65, 74, 76, 77, 78, 82, 84, 84, 84, 86, "…", 443, 474, 475, 504, 526], "ζ = 1/4*": [31, 36, 43, 45, 53, 55, 63, 65, 75, 76, 78, 83, 83, 84, 84, "…", 438, 476, 478, 497, 509], "ζ = 1/2": [57, 57, 58, 58, 63, 63, 65, 65, 66, 66, 79, 79, 84, 84, 89, 89, 89, 89, 98, 98, 102, 102, 104, 104, 105, 105, 109, 109, 110, 110, "…", 375, 375, 424, 424, 426, 426, 484, 484, 490, 490]}, "(0, ζ, 0)": {"ζ = 0": [0, 0, 0, 34, 39, 55, 57, 65, 74, 76, 77, 78, 82, 84, 84, 84, 84, "…", 440, 474, 475, 523, 526], "ζ = 1/4*": [10, 12, 20, 30, 33, 58, 59, 61, 66, 76, 76, 77, 82, 84, 85, "…", 440, 474, 475, 524, 526], "ζ = 1/2": [21, 21, 23, 23, 39, 39, 65, 65, 69, 69, 76, 76, 81, 81, 86, 86, 88, 88, 91, 91, 92, 92, 100, 100, 102, 102, 107, 107, 118, 118, "…", 386, 386, 409, 409, 440, 440, 474, 474, 526, 526]}, "(0, 0, ζ)": {"ζ = 0": [0, 0, 0, 34, 38, 55, 57, 65, 74, 76, 77, 82, 82, 84, 84, 84, 84, "…", 440, 474, 475, 504, 526], "ζ = 1/4*": [29, 29, 37, 47, 48, 50, 62, 69, 71, 72, 75, 80, 81, 81, 83, "…", 439, 476, 478, 499, 512], "ζ = 1/2": [51, 51, 54, 54, 56, 56, 62, 62, 66, 66, 77, 77, 80, 80, 84, 84, 88, 88, 95, 95, 98, 98, 99, 99, 101, 101, 107, 107, 108, 108, "…", 388, 388, 428, 428, 439, 439, 482, 482, 496, 496]}}, "density_of_states": {"bin_width_cm-1": 40, "percent_of_modes": [1, 13, 18, 14, 12, 18, 8, 2, 3, 4, 4, 1, 3, 0]}, "mean_frequency_cm-1": 193, "mean_frequency_by_element_cm-1": {"Ba": 97, "V": 262, "S": 217, "F": 220}, "debye_temperature_of_the_mean_frequency_K": 371, "widest_gap_cm-1": 33, "branch_groups": [{"branches": 84, "range_cm-1": [0, 330], "kinetic_energy_percent": {"S": 34, "Ba": 29, "F": 28}}, {"branches": 4, "range_cm-1": [363, 388], "kinetic_energy_percent": {"S": 63, "V": 37}}, {"branches": 4, "range_cm-1": [409, 443], "kinetic_energy_percent": {"S": 69, "V": 30}}, {"branches": 4, "range_cm-1": [474, 526], "kinetic_energy_percent": {"V": 53, "S": 46}}], "zero_point_energy_meV_per_atom": 36.0, "vibrational_free_energy_meV_per_atom": {"50 K": 35, "100 K": 32, "200 K": 13, "298 K": -15, "600 K": -145, "1000 K": -375}, "vibrational_entropy_J_per_K_mol_atoms": {"50 K": 3.6, "100 K": 11.0, "200 K": 23.5, "298 K": 32.2, "600 K": 48.8, "1000 K": 61.3}, "isochoric_heat_capacity_J_per_K_mol_atoms": {"50 K": 7.0, "100 K": 14.6, "200 K": 20.8, "298 K": 22.8, "600 K": 24.4, "1000 K": 24.7}, "isochoric_specific_heat_at_298_K_J_per_g_K": 0.397, "mean_on_site_force_constant_N_per_m": {"Ba": 91, "V": 282, "S": 117, "F": 56}, "rms_displacement_along_one_axis_at_298_K_Å": {"Ba": 0.098, "V": 0.101, "S": 0.117, "F": 0.115}, "rms_displacement_along_one_axis_at_0_K_Å": {"Ba": 0.039, "V": 0.046, "S": 0.058, "F": 0.066}, "rms_displacement_by_axis_at_298_K_Å": {"Ba": {"a": 0.095, "b": 0.1, "c": 0.1}, "V": {"a": 0.102, "b": 0.089, "c": 0.11}, "S": {"a": 0.112, "b": 0.111, "c": 0.127}, "F": {"a": 0.112, "b": 0.116, "c": 0.116}}}, "ground_state": {"method": "r²SCAN", "program": "dft", "energy_above_hull_meV_per_atom": 0, "magnetic_order": "ferromagnetic", "kind_of_order_is_decided_in_this_method": false}, "notes_on_the_results": {"notes": ["The optical frequencies at Γ are without the shift of the longitudinal modes, which takes none above the highest.", "The zone's boundary is listed only where a wave doubles the cell. The softest mode there has 64% of its kinetic energy on Ba and 19% on S, and moves the atoms mostly along c.", "The forces are those of its calculated ferromagnetic order at 0 K.", "The remaining notes are on the crystal's structure and ground state.", "The magnetic order is undecided, since the lowest states are too close to rank with confidence.", "Without a U, the gap in r²SCAN of a compound with moments on an open d shell can be several times too narrow."]}, "run_times": {"this_property": ["r²SCAN single point, 114 runs (spin-polarised): from 45 s (32 atoms, 96 k-points) to 6.2 min (64 atoms, 48 k-points) on 16 vCPUs, summing to 7.0 h.", "PBEsol+U single point, 2 runs (32 atoms, 12 k-points, spin-polarised): 28 to 35 s each on 4 vCPUs (AMD EPYC).", "PBEsol+U single point (32 atoms, 60 k-points, spin-polarised): 25 s on 16 vCPUs (AMD EPYC).", "PBEsol+U search for the lowest filling of the orbitals (32 atoms, 9 k-points, spin-polarised, light settings): 2.8 min on 4 vCPUs (AMD EPYC).", "PBEsol+U relaxation (32 atoms, 12 k-points, spin-polarised, 7 steps): 23 s on 16 vCPUs (AMD EPYC).", "PBEsol+U single point with band energies, 3 runs (32 atoms, 60 k-points, spin-polarised): from 30 s (bands at 10 k-points) to 50 s (bands at 50 k-points) on 16 vCPUs (AMD EPYC), summing to 2.0 min.", "PBEsol+U DFPT permittivity and Born charges with their ground state (32 atoms, 32 k-points, further k-points of its own for the field's response, spin-polarised): 2.5 min on 16 vCPUs (AMD EPYC).", "phonopy, phonon spectrum and thermal properties from given force constants (32 atoms): 6 s on 4 vCPUs (AMD EPYC).", "phonopy, phonon density of states from given force constants (32 atoms): 3 s on 4 vCPUs (AMD EPYC).", "phonopy, phonon dispersion from given force constants (32 atoms): 3 s on 4 vCPUs (AMD EPYC).", "Together these used 114 vCPU-hours."]}}